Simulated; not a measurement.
{"material": "P3₂21 SiO₂(10-10) on R3m InGaZnO₄(11-20)", "family": "junctions of semiconductors and insulators", "design": {"substrate": "InGaZnO4", "film": "SiO2", "fit": 1}, "method": "One abrupt interface between two stoichiometric slabs in vacuum, at 0 K, with the film strained to the substrate. Indices are on the axes of each space group's standard setting. Each crystal was relaxed beforehand in r²SCAN+rVV10 in VASP. The learned potential PET-MAD ranked its faces and endings, and with D3 chose the arrangement, and but for magnetic metals and some other magnets set the film's thinning and inner displacements and each slab's far face, which DFT holds as they are. r²SCAN+rVV10 in our DFT code (PAW, 480 eV, dipole correction) relaxed up to 6 Å on each side of the interface, and the same atoms of each slab alone, for up to three pairs of endings. The values are those of the pair with the highest work of separation less the cost of its two cuts, which is the potential's less what the bare slabs gain in DFT. A further search with PET-MAD and D3 then tried the film's other turns and mirror images, with the endings that had ranked first. The best placing of each was relaxed in the same way. They're ranked against single points of the first search's leading pair on that build, whose relaxed bare substrate they use where they share it. Another orientation is ranked by its joined cell's energy, as far as that holds with and without the change in the bare film's. A lead of under 0.05 J/m² counts as a tie, or under 0.2 where a cell has rearranged. Band edges are those of the unstrained bulk crystals in HSE06, plus any spin–orbit shift, lined up by the atoms' potentials in each slab's middle, and followed to the interface along any field there. The spin–orbit shifts of InGaZnO₄ are from r²SCAN in VASP.", "check_against_measurements": {"summary": "The valence offsets were compared with published measurements on 103 pairs, whatever face was measured, and the conduction offsets on 40, many of them derived from measured gaps. They were 0.91 and 0.93 eV off (root mean square). Half of the valence offsets were within 0.38 eV, but 19 missed by over 1 eV, and the worst by 3.9 eV. Sorted afterwards, those with a face that is said to be made neutral by a partly filled plane, or with a warning of a field, did no better than predicting no change, and those with a gap of over 6 eV were about 1.2 eV off. The work and the dipole are unchecked. About a fifth of the library was added after this comparison: most of its magnets, ordered alloys and semimetals, every crystal of over 24 atoms, and those with Pr, Nd or a noble gas.", "properties": {"valence offset": {"bar": "missed, with a mean error in a change of 0.92 eV, against a bar of 0.35 and 1.76 for predicting no change", "least_change_taken_as_resolved": "0.95 eV"}, "conduction offset": {"bar": "missed, with a mean error in a change of 0.70 eV, against a bar of 0.35 and 1.42 for predicting no change", "least_change_taken_as_resolved": "0.95 eV"}}}, "known_limit": "Our DFT code often warns that a k-mesh, which is shifted off Γ, lacks the crystal's symmetry. For 107 bulk crystals with that warning, the HSE06 gaps were within 0.1 eV of VASP's. Its effect on the slabs is untested.", "warnings": ["InGaZnO₄ is a small ordered cell, which stands for a crystal whose mixed atoms are usually disordered. Its gap and band edges may differ from a random one's by a few tenths of an eV.", "Nothing tests how far the two crystals would react in time, or whether this interface could be grown. Other faces, endings or oxygen contents can give very different values."], "caution": "Some of these results are doubtful; see the notes after them.", "substrate": {"formula": "InGaZnO4", "space_group": "R3m", "lattice_lengths_A": [3.31, 3.31, 25.721], "face": "(11-20)", "cells_in_the_ending": 1, "outer_planes_before_relaxing": "InGaZnO₄, InGaZnO₄ at 1.7 Å", "on_the_relaxed_bare_face": "each element's outermost atom lies at a depth of 0.0 Å for O, 0.3 Å for In, 0.3 Å for Ga and 0.4 Å for Zn", "hse06_gap_eV": 2.99, "r2scan_rvv10_gap_without_spin_orbit_coupling_eV": 1.73, "spin_orbit_coupling_included": true, "bare_ionisation_energy_eV": 7.12, "bare_electron_affinity_eV": 4.13}, "film": {"formula": "SiO2", "space_group": "P3_221", "lattice_lengths_A": [4.874, 4.874, 5.383], "face": "(10-10)", "cells_in_the_ending": 1, "outer_planes_before_relaxing": "O, Si at 0.6 Å, O at 1.1 Å, O at 1.7 Å", "on_the_relaxed_bare_face": "each element's outermost atom lies at a depth of 0.0 Å for O and 1.2 Å for Si", "note": "The lattice lengths are the unstrained crystal's, and the bare levels the strained film's.", "hse06_gap_eV": 7.86, "r2scan_rvv10_gap_without_spin_orbit_coupling_eV": 6.59, "spin_orbit_coupling_included": false, "bare_ionisation_energy_eV": null, "bare_electron_affinity_eV": null}, "fit": "4 cells of SiO₂(10-10) on 2 of InGaZnO₄(11-20), in 98.3 Å² and 334 atoms; the film is strained by −2.7% and −3.7% in the plane and +1.7% along its normal", "values": {"valence_offset_eV": -0.54, "conduction_offset_eV": 4.33, "work_of_separation_J_per_m2": null, "shortest_distance_across_A": 1.6, "interface_dipole_eV": null, "alignment": "straddling (type I), with the lower conduction edge in InGaZnO₄ and the higher valence edge in InGaZnO₄"}, "standard_errors": {"work_of_separation_J_per_m2": null, "valence_offset_eV": 0.08, "conduction_offset_eV": 0.08, "interface_dipole_eV": null, "shortest_distance_across_A": 0.01}, "definitions": {"valence_offset_eV": "The film's valence edge less the substrate's.", "conduction_offset_eV": "The film's conduction edge less the substrate's.", "work_of_separation_J_per_m2": "The energy to part the interface into two relaxed slabs, with the film still strained.", "shortest_distance_across_A": "The shortest distance between an atom of the substrate and one of the film.", "interface_dipole_eV": "How far joining raises the film's levels against the substrate's, from where a common vacuum level puts them.", "standard_errors": "Rough allowances for tied endings, a field in a slab, charge in r²SCAN's bands or a semimetal's gap on the k-mesh. They aren't statistical, and leave out the method's own error."}, "search": ["InGaZnO₄ ends, before relaxing and in one cell of its face, in InGaZnO₄, InGaZnO₄ at 1.7 Å", "SiO₂ ends, before relaxing and in one cell of its face, in O, Si at 0.6 Å, O at 1.1 Å, O at 1.7 Å", "SiO₂ is chiral, and the search may have laid it in either hand"], "other_endings": null, "bonding": "shortest distance across 1.60 Å (Si–O, the film's atom first); contacts within 1.17 times their covalent radii and 0.7 Å of both atoms' shortest: Si–O 4.1 per nm² at 1.60–1.65 Å, O–Ga 1.0 per nm² at 1.83 Å, O–Zn 1.0 per nm² at 1.90 Å, O–In 2.0 per nm² at 1.96–2.02 Å", "structure": {"cell_A": [[-3.822, 8.574, 0.0], [-11.466, 0.0, 0.0], [0.0, 0.0, 51.84]], "symbols": "Zn In Ga O O O O Zn In Ga O O O O Zn In Ga O O O O Zn In Ga O O O O Zn In Ga O O O O Zn In Ga O O O O Zn In Ga O O O O Zn In Ga O O O O Zn In Ga O O O O Zn In Ga O O O O Zn In Ga O O O O Zn In Ga O O O O Zn In Ga O O O O Zn In Ga O O O O Zn In Ga O O O O Zn In Ga O O O O Zn In Ga O O O O Zn In Ga O O O O Zn In Ga O O O O Zn In Ga O O O O Zn In Ga O O O O Zn In Ga O O O O O O Si Si O O O Si O O O Si Si O O O Si O O O Si Si O O O Si O O O Si Si O O O Si O O O Si Si O O O Si O O O Si Si O O O Si O O O Si Si O O O Si O O O Si Si O O O Si O O O Si Si O O O Si O O O Si Si O O O Si O O O Si Si O O O Si O O O Si Si O O O Si O O O Si Si O O O Si O O O Si Si O O O Si O O O Si Si O O O Si O O O Si Si O O O Si O O O Si Si O O O Si O O O Si Si O O O Si O O O Si Si O O O Si O O O Si Si O O O Si O", "substrate_atoms": 154, "positions_from_the_learned_potential_A": [[-11.1, 0.28, 6.95], [-3.8, 3.44, 6.83], [-13.57, 6.02, 6.85], [-3.95, 5.73, 6.72], [-13.36, 7.83, 6.61], [-13.31, 4.18, 6.58], [-11.15, 2.14, 6.69], [-6.64, 8.57, 8.23], [-12.4, 3.05, 8.25], [-10.54, 6.09, 8.33], [-12.43, 6.1, 8.39], [-10.44, 8.07, 8.22], [-4.85, 4.14, 8.56], [-2.82, 2.0, 8.25], [-15.27, 8.55, 10.0], [-3.82, 2.96, 10.0], [-13.38, 6.05, 10.01], [-3.82, 6.18, 9.99], [-13.33, 8.07, 9.94], [-1.95, 4.1, 9.97], [-11.49, 1.94, 9.98], [-2.87, 0.01, 11.63], [-12.42, 3.03, 11.63], [-10.51, 6.06, 11.63], [-12.42, 6.07, 11.63], [-10.51, 8.02, 11.63], [-4.78, 4.11, 11.63], [-2.87, 1.97, 11.63], [-11.47, 0.01, 13.29], [-3.82, 3.03, 13.29], [-13.38, 6.06, 13.29], [-3.82, 6.07, 13.29], [-13.38, 8.02, 13.29], [-1.91, 4.11, 13.29], [-11.47, 1.97, 13.29], [-2.87, 0.01, 14.94], [-12.42, 3.03, 14.94], [-10.51, 6.06, 14.94], [-12.42, 6.07, 14.94], [-10.51, 8.02, 14.94], [-4.78, 4.11, 14.94], [-2.87, 1.97, 14.94], [-11.47, 0.01, 16.6], [-3.82, 3.03, 16.6], [-13.38, 6.06, 16.6], [-3.82, 6.07, 16.6], [-13.38, 8.02, 16.6], [-1.91, 4.11, 16.6], [-11.47, 1.97, 16.6], [-2.87, 0.01, 18.25], [-12.42, 3.03, 18.25], [-10.51, 6.06, 18.25], [-12.42, 6.07, 18.25], [-10.51, 8.02, 18.25], [-4.78, 4.11, 18.25], [-2.87, 1.97, 18.25], [-15.25, 8.52, 19.91], [-3.82, 3.05, 19.89], [-13.38, 6.01, 19.87], [-3.81, 6.11, 19.91], [-13.33, 8.05, 19.94], [-1.92, 4.06, 19.89], [-11.41, 1.92, 19.87], [-6.47, 8.52, 21.18], [-12.38, 2.86, 21.5], [-10.47, 5.98, 21.59], [-12.37, 6.01, 21.42], [-10.49, 7.92, 21.68], [-4.68, 4.13, 21.65], [-2.79, 1.82, 21.38], [-15.1, 8.2, 23.45], [-3.73, 2.66, 23.16], [-13.28, 5.49, 22.99], [-3.4, 6.36, 22.98], [-12.06, 6.19, 24.04], [-1.94, 3.71, 23.09], [-10.98, 1.41, 23.82], [-5.37, 0.28, 6.95], [-9.53, 3.44, 6.83], [-7.84, 6.02, 6.85], [-9.68, 5.73, 6.72], [-7.63, 7.83, 6.61], [-7.58, 4.18, 6.58], [-5.42, 2.14, 6.69], [-12.37, 8.57, 8.23], [-6.66, 3.05, 8.25], [-4.81, 6.09, 8.33], [-6.7, 6.1, 8.39], [-4.71, 8.07, 8.22], [-10.59, 4.14, 8.56], [-8.55, 2.0, 8.25], [-9.53, 8.55, 10.0], [-9.55, 2.96, 10.0], [-7.65, 6.05, 10.01], [-9.55, 6.18, 9.99], [-7.6, 8.07, 9.94], [-7.68, 4.1, 9.97], [-5.75, 1.94, 9.98], [-8.6, 0.01, 11.63], [-6.69, 3.03, 11.63], [-4.78, 6.06, 11.63], [-6.69, 6.07, 11.63], [-4.78, 8.02, 11.63], [-10.51, 4.11, 11.63], [-8.6, 1.97, 11.63], [-5.73, 0.01, 13.29], [-9.55, 3.03, 13.29], [-7.64, 6.06, 13.29], [-9.55, 6.07, 13.29], [-7.64, 8.02, 13.29], [-7.64, 4.11, 13.29], [-5.73, 1.97, 13.29], [-8.6, 0.01, 14.94], [-6.69, 3.03, 14.94], [-4.78, 6.06, 14.94], [-6.69, 6.07, 14.94], [-4.78, 8.02, 14.94], [-10.51, 4.11, 14.94], [-8.6, 1.97, 14.94], [-5.73, 0.01, 16.6], [-9.55, 3.03, 16.6], [-7.64, 6.06, 16.6], [-9.55, 6.07, 16.6], [-7.64, 8.02, 16.6], [-7.64, 4.11, 16.6], [-5.73, 1.97, 16.6], [-8.6, 0.01, 18.25], [-6.69, 3.03, 18.25], [-4.78, 6.06, 18.25], [-6.69, 6.07, 18.25], [-4.78, 8.02, 18.25], [-10.51, 4.11, 18.25], [-8.6, 1.97, 18.25], [-9.59, 8.57, 19.98], [-9.52, 3.06, 19.91], [-7.66, 6.02, 19.92], [-9.57, 6.01, 19.89], [-7.72, 8.0, 19.83], [-7.57, 4.1, 20.02], [-5.72, 1.96, 19.84], [-8.4, 0.1, 21.36], [-6.51, 2.97, 21.63], [-4.69, 6.07, 21.66], [-6.6, 6.34, 21.5], [-4.66, 8.12, 21.65], [-10.59, 3.95, 21.56], [-8.5, 2.03, 21.65], [-6.38, 0.18, 23.59], [-9.14, 3.5, 23.14], [-7.51, 6.46, 23.2], [-9.0, 5.58, 22.67], [-8.25, 7.92, 23.99], [-7.05, 3.64, 23.71], [-5.45, 1.62, 22.75], [-13.07, 8.14, 45.16], [-10.15, 8.08, 45.26], [-9.96, 7.13, 43.98], [-5.7, 0.94, 44.71], [-8.87, 6.01, 44.05], [-11.22, 6.5, 43.22], [-13.92, 6.39, 43.17], [-12.53, 6.68, 42.29], [-12.31, 8.16, 41.69], [-12.8, 5.67, 41.05], [-10.02, 6.17, 40.54], [-8.0, 0.29, 40.32], [-9.21, 7.45, 39.99], [-6.47, 0.05, 39.79], [-12.81, 8.33, 39.19], [-13.26, 5.03, 38.58], [-9.89, 0.36, 38.0], [-11.12, 5.99, 37.42], [-13.86, 7.86, 36.82], [-10.99, 8.31, 36.23], [-10.84, 6.73, 36.02], [-6.34, 1.02, 35.7], [-9.33, 6.48, 35.49], [-11.86, 6.18, 34.89], [-14.22, 7.17, 34.29], [-12.76, 6.8, 33.71], [-12.07, 8.14, 33.13], [-12.9, 5.71, 32.53], [-10.03, 6.17, 31.93], [-7.97, 0.3, 31.73], [-9.21, 7.45, 31.4], [-6.47, 0.05, 31.2], [-12.81, 8.33, 30.6], [-13.3, 5.0, 30.0], [-9.91, 0.31, 29.4], [-11.13, 6.04, 29.0], [-13.92, 7.78, 28.23], [-10.93, 8.41, 27.85], [-10.84, 6.83, 27.64], [-6.31, 1.06, 27.17], [-9.37, 6.49, 27.08], [-11.94, 6.46, 26.54], [-14.03, 7.44, 25.52], [-12.39, 7.25, 25.19], [-7.91, 0.05, 24.71], [-6.38, 6.0, 45.16], [-3.46, 5.94, 45.26], [-3.28, 4.99, 43.98], [-14.3, 7.37, 44.71], [-2.19, 3.86, 44.05], [-4.54, 4.35, 43.22], [-7.23, 4.24, 43.17], [-5.84, 4.53, 42.29], [-5.62, 6.02, 41.69], [-6.11, 3.52, 41.05], [-3.33, 4.03, 40.54], [-5.13, 6.72, 40.32], [-2.52, 5.31, 39.99], [-3.6, 6.48, 39.79], [-6.12, 6.18, 39.19], [-6.57, 2.89, 38.58], [-7.03, 6.8, 38.0], [-4.43, 3.85, 37.42], [-7.17, 5.71, 36.82], [-4.3, 6.17, 36.23], [-4.15, 4.58, 36.02], [-3.48, 7.45, 35.7], [-2.64, 4.34, 35.49], [-5.17, 4.04, 34.89], [-7.53, 5.03, 34.29], [-6.07, 4.65, 33.71], [-5.39, 5.99, 33.13], [-6.21, 3.57, 32.53], [-3.34, 4.02, 31.93], [-5.1, 6.73, 31.73], [-2.52, 5.31, 31.4], [-3.6, 6.48, 31.2], [-6.12, 6.18, 30.6], [-6.54, 2.92, 30.01], [-7.03, 6.75, 29.42], [-4.57, 3.88, 28.56], [-7.22, 5.61, 28.29], [-4.24, 6.11, 27.2], [-4.23, 4.51, 27.1], [-3.39, 7.46, 26.95], [-2.73, 4.13, 26.68], [-5.21, 4.05, 25.84], [-7.69, 5.02, 25.78], [-6.42, 4.61, 24.88], [-5.99, 5.96, 24.09], [-11.16, 3.85, 45.16], [-8.24, 3.8, 45.26], [-8.05, 2.85, 43.98], [-7.61, 5.23, 44.71], [-6.96, 1.72, 44.05], [-9.31, 2.21, 43.22], [-12.01, 2.1, 43.17], [-10.62, 2.39, 42.29], [-10.4, 3.88, 41.69], [-10.89, 1.38, 41.05], [-8.11, 1.88, 40.54], [-9.91, 4.58, 40.32], [-7.3, 3.16, 39.99], [-8.38, 4.34, 39.79], [-10.9, 4.04, 39.19], [-11.35, 0.74, 38.58], [-11.8, 4.65, 38.0], [-9.21, 1.71, 37.42], [-11.95, 3.57, 36.82], [-9.07, 4.02, 36.23], [-8.93, 2.44, 36.02], [-8.25, 5.31, 35.7], [-7.42, 2.19, 35.49], [-9.95, 1.9, 34.89], [-12.31, 2.89, 34.29], [-10.85, 2.51, 33.71], [-10.16, 3.85, 33.13], [-10.99, 1.42, 32.53], [-8.12, 1.88, 31.93], [-9.88, 4.58, 31.73], [-7.3, 3.16, 31.4], [-8.38, 4.34, 31.2], [-10.9, 4.04, 30.6], [-11.35, 0.73, 30.0], [-11.83, 4.65, 29.43], [-9.19, 1.65, 28.85], [-12.03, 3.64, 28.2], [-9.18, 3.95, 27.68], [-8.94, 2.37, 27.44], [-8.36, 5.25, 27.21], [-7.39, 2.24, 26.96], [-9.94, 1.67, 26.37], [-12.31, 2.64, 25.79], [-10.87, 2.31, 25.18], [-10.17, 3.7, 24.79], [-4.47, 1.71, 45.16], [-1.55, 1.65, 45.26], [-1.36, 0.7, 43.98], [-12.39, 3.09, 44.71], [-4.1, 8.15, 44.05], [-2.63, 0.07, 43.22], [-9.14, 8.53, 43.17], [-3.93, 0.25, 42.29], [-3.71, 1.73, 41.69], [-8.02, 7.81, 41.05], [-5.24, 8.32, 40.54], [-3.22, 2.44, 40.32], [-0.61, 1.02, 39.99], [-1.69, 2.19, 39.79], [-4.21, 1.9, 39.19], [-8.48, 7.17, 38.58], [-5.12, 2.51, 38.0], [-6.34, 8.14, 37.42], [-5.26, 1.42, 36.82], [-2.39, 1.88, 36.23], [-2.24, 0.3, 36.02], [-1.57, 3.16, 35.7], [-0.73, 0.05, 35.49], [-7.08, 8.33, 34.89], [-5.62, 0.74, 34.29], [-4.16, 0.36, 33.71], [-3.47, 1.71, 33.13], [-8.13, 7.86, 32.53], [-5.25, 8.31, 31.93], [-3.19, 2.44, 31.73], [-0.61, 1.02, 31.4], [-1.69, 2.19, 31.2], [-4.21, 1.9, 30.6], [-8.47, 7.19, 30.0], [-5.09, 2.56, 29.38], [-6.22, 8.02, 28.86], [-5.19, 1.43, 28.26], [-2.37, 1.78, 27.76], [-2.18, 0.21, 27.47], [-1.61, 3.06, 27.11], [-0.7, 0.02, 26.82], [-7.06, 8.14, 26.43], [-5.52, 0.75, 25.79], [-4.04, 0.33, 25.25], [-3.18, 1.58, 24.78]], "relaxed_positions_A": [[-11.1, 0.28, 6.95], [-3.8, 3.44, 6.83], [-13.57, 6.02, 6.85], [-3.95, 5.73, 6.72], [-13.36, 7.83, 6.61], [-13.31, 4.18, 6.58], [-11.15, 2.14, 6.69], [-6.64, 8.57, 8.23], [-12.4, 3.05, 8.25], [-10.54, 6.09, 8.33], [-12.43, 6.1, 8.39], [-10.44, 8.07, 8.22], [-4.85, 4.14, 8.56], [-2.82, 2.0, 8.25], [-15.27, 8.55, 10.0], [-3.82, 2.96, 10.0], [-13.38, 6.05, 10.01], [-3.82, 6.18, 9.99], [-13.33, 8.07, 9.94], [-1.95, 4.1, 9.97], [-11.49, 1.94, 9.98], [-2.87, 0.01, 11.63], [-12.42, 3.03, 11.63], [-10.51, 6.06, 11.63], [-12.42, 6.07, 11.63], [-10.51, 8.02, 11.63], [-4.78, 4.11, 11.63], [-2.87, 1.97, 11.63], [-11.47, 0.01, 13.29], [-3.82, 3.03, 13.29], [-13.38, 6.06, 13.29], [-3.82, 6.07, 13.29], [-13.38, 8.02, 13.29], [-1.91, 4.11, 13.29], [-11.47, 1.97, 13.29], [-2.87, 0.01, 14.94], [-12.42, 3.03, 14.94], [-10.51, 6.06, 14.94], [-12.42, 6.07, 14.94], [-10.51, 8.02, 14.94], [-4.78, 4.11, 14.94], [-2.87, 1.97, 14.94], [-11.47, 0.01, 16.6], [-3.82, 3.03, 16.6], [-13.38, 6.06, 16.6], [-3.82, 6.07, 16.6], [-13.38, 8.02, 16.6], [-1.91, 4.11, 16.6], [-11.47, 1.97, 16.6], [-2.87, 0.01, 18.25], [-12.42, 3.03, 18.25], [-10.51, 6.06, 18.25], [-12.42, 6.07, 18.25], [-10.51, 8.02, 18.25], [-4.78, 4.11, 18.25], [-2.87, 1.97, 18.25], [-15.24, 8.53, 19.91], [-3.82, 3.05, 19.89], [-13.37, 6.01, 19.88], [-3.81, 6.11, 19.9], [-13.33, 8.04, 19.94], [-1.91, 4.06, 19.9], [-11.4, 1.92, 19.86], [-6.48, 8.52, 21.2], [-12.38, 2.84, 21.52], [-10.47, 5.98, 21.6], [-12.36, 6.01, 21.42], [-10.49, 7.92, 21.67], [-4.67, 4.13, 21.66], [-2.8, 1.82, 21.38], [-15.1, 8.21, 23.44], [-3.74, 2.65, 23.16], [-13.28, 5.48, 22.99], [-3.39, 6.37, 22.97], [-12.05, 6.17, 24.04], [-1.94, 3.71, 23.1], [-11.0, 1.42, 23.8], [-5.37, 0.28, 6.95], [-9.53, 3.44, 6.83], [-7.84, 6.02, 6.85], [-9.68, 5.73, 6.72], [-7.63, 7.83, 6.61], [-7.58, 4.18, 6.58], [-5.42, 2.14, 6.69], [-12.37, 8.57, 8.23], [-6.66, 3.05, 8.25], [-4.81, 6.09, 8.33], [-6.7, 6.1, 8.39], [-4.71, 8.07, 8.22], [-10.59, 4.14, 8.56], [-8.55, 2.0, 8.25], [-9.53, 8.55, 10.0], [-9.55, 2.96, 10.0], [-7.65, 6.05, 10.01], [-9.55, 6.18, 9.99], [-7.6, 8.07, 9.94], [-7.68, 4.1, 9.97], [-5.75, 1.94, 9.98], [-8.6, 0.01, 11.63], [-6.69, 3.03, 11.63], [-4.78, 6.06, 11.63], [-6.69, 6.07, 11.63], [-4.78, 8.02, 11.63], [-10.51, 4.11, 11.63], [-8.6, 1.97, 11.63], [-5.73, 0.01, 13.29], [-9.55, 3.03, 13.29], [-7.64, 6.06, 13.29], [-9.55, 6.07, 13.29], [-7.64, 8.02, 13.29], [-7.64, 4.11, 13.29], [-5.73, 1.97, 13.29], [-8.6, 0.01, 14.94], [-6.69, 3.03, 14.94], [-4.78, 6.06, 14.94], [-6.69, 6.07, 14.94], [-4.78, 8.02, 14.94], [-10.51, 4.11, 14.94], [-8.6, 1.97, 14.94], [-5.73, 0.01, 16.6], [-9.55, 3.03, 16.6], [-7.64, 6.06, 16.6], [-9.55, 6.07, 16.6], [-7.64, 8.02, 16.6], [-7.64, 4.11, 16.6], [-5.73, 1.97, 16.6], [-8.6, 0.01, 18.25], [-6.69, 3.03, 18.25], [-4.78, 6.06, 18.25], [-6.69, 6.07, 18.25], [-4.78, 8.02, 18.25], [-10.51, 4.11, 18.25], [-8.6, 1.97, 18.25], [-9.58, 8.58, 19.98], [-9.53, 3.06, 19.91], [-7.66, 6.03, 19.92], [-9.57, 6.01, 19.89], [-7.72, 8.0, 19.83], [-7.58, 4.1, 20.02], [-5.72, 1.97, 19.84], [-8.4, 0.1, 21.36], [-6.51, 2.97, 21.62], [-4.68, 6.07, 21.66], [-6.59, 6.34, 21.5], [-4.66, 8.13, 21.65], [-10.59, 3.95, 21.57], [-8.5, 2.03, 21.65], [-6.38, 0.18, 23.59], [-9.14, 3.49, 23.14], [-7.5, 6.45, 23.2], [-8.99, 5.58, 22.66], [-8.24, 7.93, 23.98], [-7.04, 3.64, 23.7], [-5.46, 1.62, 22.74], [-13.07, 8.13, 45.15], [-10.15, 8.08, 45.25], [-9.96, 7.13, 43.97], [-5.7, 0.93, 44.7], [-8.87, 6.0, 44.03], [-11.23, 6.49, 43.2], [-13.92, 6.38, 43.16], [-12.53, 6.67, 42.28], [-12.31, 8.16, 41.67], [-12.8, 5.66, 41.04], [-10.02, 6.16, 40.53], [-8.0, 0.28, 40.31], [-9.21, 7.44, 39.98], [-6.47, 0.04, 39.77], [-12.81, 8.32, 39.17], [-13.26, 5.02, 38.57], [-9.89, 0.36, 37.99], [-11.12, 5.99, 37.41], [-13.86, 7.85, 36.81], [-10.99, 8.3, 36.21], [-10.84, 6.72, 36.01], [-6.34, 1.01, 35.68], [-9.33, 6.47, 35.48], [-11.86, 6.18, 34.88], [-14.22, 7.17, 34.27], [-12.76, 6.79, 33.69], [-12.07, 8.13, 33.12], [-12.9, 5.7, 32.51], [-10.03, 6.16, 31.92], [-7.97, 0.29, 31.71], [-9.21, 7.44, 31.39], [-6.47, 0.04, 31.19], [-12.81, 8.32, 30.59], [-13.3, 4.99, 29.98], [-9.91, 0.31, 29.39], [-11.13, 6.03, 28.99], [-13.91, 7.78, 28.22], [-10.94, 8.42, 27.83], [-10.84, 6.83, 27.63], [-6.32, 1.06, 27.16], [-9.37, 6.5, 27.06], [-11.94, 6.46, 26.54], [-14.04, 7.44, 25.51], [-12.4, 7.24, 25.18], [-7.93, 0.05, 24.69], [-6.38, 5.99, 45.15], [-3.46, 5.93, 45.25], [-3.28, 4.98, 43.97], [-14.3, 7.36, 44.7], [-2.19, 3.86, 44.03], [-4.54, 4.34, 43.2], [-7.23, 4.24, 43.16], [-5.84, 4.53, 42.28], [-5.62, 6.01, 41.67], [-6.11, 3.52, 41.04], [-3.33, 4.02, 40.53], [-5.13, 6.72, 40.31], [-2.52, 5.3, 39.98], [-3.6, 6.47, 39.77], [-6.12, 6.18, 39.17], [-6.57, 2.88, 38.57], [-7.03, 6.79, 37.99], [-4.43, 3.84, 37.41], [-7.17, 5.7, 36.81], [-4.3, 6.16, 36.21], [-4.15, 4.57, 36.01], [-3.48, 7.44, 35.68], [-2.64, 4.33, 35.48], [-5.17, 4.03, 34.88], [-7.53, 5.02, 34.27], [-6.07, 4.64, 33.69], [-5.39, 5.99, 33.12], [-6.21, 3.56, 32.51], [-3.34, 4.02, 31.92], [-5.1, 6.72, 31.71], [-2.52, 5.3, 31.39], [-3.6, 6.47, 31.19], [-6.12, 6.18, 30.59], [-6.54, 2.91, 29.99], [-7.03, 6.75, 29.41], [-4.57, 3.87, 28.56], [-7.22, 5.61, 28.28], [-4.25, 6.11, 27.19], [-4.23, 4.51, 27.1], [-3.39, 7.46, 26.94], [-2.73, 4.14, 26.68], [-5.21, 4.05, 25.84], [-7.69, 5.02, 25.77], [-6.42, 4.61, 24.89], [-5.98, 5.96, 24.09], [-11.16, 3.85, 45.15], [-8.24, 3.79, 45.25], [-8.05, 2.84, 43.97], [-7.61, 5.22, 44.7], [-6.96, 1.71, 44.03], [-9.31, 2.2, 43.2], [-12.01, 2.09, 43.16], [-10.62, 2.38, 42.28], [-10.4, 3.87, 41.67], [-10.89, 1.37, 41.04], [-8.11, 1.88, 40.53], [-9.91, 4.57, 40.31], [-7.3, 3.16, 39.98], [-8.38, 4.33, 39.77], [-10.9, 4.03, 39.17], [-11.35, 0.74, 38.57], [-11.8, 4.64, 37.99], [-9.21, 1.7, 37.41], [-11.95, 3.56, 36.81], [-9.08, 4.02, 36.21], [-8.93, 2.43, 36.01], [-8.25, 5.3, 35.68], [-7.42, 2.18, 35.48], [-9.95, 1.89, 34.88], [-12.31, 2.88, 34.27], [-10.85, 2.5, 33.69], [-10.16, 3.84, 33.12], [-10.99, 1.42, 32.51], [-8.12, 1.87, 31.92], [-9.88, 4.57, 31.71], [-7.3, 3.16, 31.39], [-8.38, 4.33, 31.19], [-10.9, 4.03, 30.59], [-11.36, 0.72, 29.98], [-11.83, 4.65, 29.42], [-9.19, 1.65, 28.84], [-12.02, 3.63, 28.19], [-9.19, 3.95, 27.66], [-8.95, 2.37, 27.42], [-8.37, 5.26, 27.2], [-7.39, 2.24, 26.94], [-9.93, 1.68, 26.35], [-12.32, 2.63, 25.78], [-10.87, 2.33, 25.17], [-10.19, 3.72, 24.78], [-4.47, 1.7, 45.15], [-1.55, 1.65, 45.25], [-1.36, 0.7, 43.97], [-12.39, 3.08, 44.7], [-4.1, 8.14, 44.03], [-2.63, 0.06, 43.2], [-9.14, 8.52, 43.16], [-3.93, 0.24, 42.28], [-3.71, 1.73, 41.67], [-8.02, 7.8, 41.04], [-5.24, 8.31, 40.53], [-3.22, 2.43, 40.31], [-0.61, 1.01, 39.98], [-1.69, 2.18, 39.77], [-4.21, 1.89, 39.17], [-8.48, 7.17, 38.57], [-5.12, 2.5, 37.99], [-6.34, 8.13, 37.41], [-5.26, 1.42, 36.81], [-2.39, 1.87, 36.21], [-2.24, 0.29, 36.01], [-1.57, 3.16, 35.68], [-0.73, 0.04, 35.48], [-7.08, 8.32, 34.88], [-5.62, 0.74, 34.27], [-4.16, 0.36, 33.69], [-3.48, 1.7, 33.12], [-8.13, 7.85, 32.51], [-5.25, 8.3, 31.92], [-3.19, 2.43, 31.71], [-0.61, 1.01, 31.39], [-1.69, 2.18, 31.19], [-4.21, 1.89, 30.59], [-8.48, 7.19, 29.98], [-5.09, 2.55, 29.37], [-6.22, 8.02, 28.85], [-5.18, 1.42, 28.24], [-2.37, 1.78, 27.75], [-2.18, 0.21, 27.46], [-1.61, 3.06, 27.1], [-0.71, 0.03, 26.82], [-7.07, 8.14, 26.42], [-5.53, 0.74, 25.78], [-4.04, 0.33, 25.24], [-3.19, 1.59, 24.78]], "largest_force_eV_per_A": 0.032}, "notes_on_the_results": {"warnings": ["The slab of SiO₂ carries a field, by which its levels are put 0.30 eV higher at the interface than in its middle. The values are less sure for that.", "The joined cell has rearranged, moving an atom of O in InGaZnO₄ by 2.4 Å, and another search could end elsewhere.", "The crystals have begun to react or mix, and the values include that. These atoms have lost at least half of their shortest bonds to their own crystal, and are bonded to the other: 1 O of InGaZnO₄ (from Zn to Si) and 1 O of InGaZnO₄ (from In to Si).", "Alone, the slab of SiO₂ has rearranged, moving an atom of O by 3.3 Å. Its bare levels are that slab's, and the work is measured against it.", "Another arrangement ties with the reported one, so its values could have come first.", "The comparison with measurements was made on an earlier build than this pair's runs, and wasn't repeated on theirs."], "why_null": "Values of bare_ionisation_energy_eV, bare_electron_affinity_eV, work_of_separation_J_per_m2, interface_dipole_eV and other_endings that aren't known to be sound are left out."}, "run_times": ["structure search with the learned potential PET-MAD and D3 (334 atoms): 1,759 s on 16 vCPUs (AMD EPYC).", "r²SCAN+rVV10 potentials and edges of a bulk crystal in our DFT code, 2 runs (7 to 9 atoms): 7 to 8 s each on 16 vCPUs (AMD EPYC).", "HSE06 band edges of a bulk crystal in our DFT code, 2 runs (7 to 9 atoms): 10 to 16 s each on 16 vCPUs (AMD EPYC).", "r²SCAN+rVV10 relaxation of a slab in our DFT code, 5 runs (154 to 334 atoms): 94 to 645 s each on 16 vCPUs (AMD EPYC).", "r²SCAN+rVV10 single point of a slab in our DFT code, 2 runs (334 atoms): 240 to 305 s each on 60 vCPUs (AMD EPYC).", "r²SCAN+rVV10 single point of a slab in our DFT code, 3 runs (154 to 180 atoms): 104 to 142 s each on 16 vCPUs (AMD EPYC).", "structure search with the learned potential PET-MAD and D3 (334 atoms): 2,376 s on 16 vCPUs (AMD EPYC).", "r²SCAN+rVV10 single point of a slab in our DFT code, 2 runs (334 atoms): 189 to 375 s each on 32 vCPUs (AMD EPYC, Intel Xeon).", "r²SCAN+rVV10 single point of a slab in our DFT code, 3 runs (154 to 180 atoms): 113 to 219 s each on 16 vCPUs (Intel Xeon).", "potentials and band edges of a bulk crystal in our DFT code, in r²SCAN+rVV10, 2 runs (7 to 9 atoms): 5 to 6 s each on 16 vCPUs (AMD EPYC, Intel Xeon).", "r²SCAN+rVV10 relaxation of a slab in our DFT code (334 atoms): 456 s on 32 vCPUs (Intel Xeon).", "r²SCAN+rVV10 relaxation of a slab in our DFT code (180 atoms): 402 s on 16 vCPUs (Intel Xeon).", "HSE06 band edges of InGaZnO₄, at listed points and over the zone, in our DFT code (7 atoms): 12 s on 16 vCPUs (AMD EPYC).", "HSE06 band edges of SiO₂, at listed points and over the zone, in our DFT code (9 atoms): 8 s on 16 vCPUs (AMD EPYC)."]}